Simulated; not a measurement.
{"property": "how strain changes a point defect's energies", "host": "wurtzite AlN", "formula": "AlN", "defect": "Li on a site of Al paired with Si on a site of Al", "symbol": "Li_Al–Si_Al", "method": "Plane-wave PAW DFT, in a supercell of 300 sites with one k-point at Γ, Gaussian smearing of 0.01 eV and no symmetry, at 0 K and without vibrations, dispersion or spin–orbit coupling. Each charge starts from its own lowest site, structure and spin, which a search of many sites, rebonded shapes and random moves had found in r²SCAN and HSE06, without strain and with an older build. HSE06 relaxed the atoms to 0.005 eV/Å without strain, and to 0.01 at each strain of the series. DD-r²SCAN and r²SCAN each moved the atoms again, without strain. Each method has its own lattice and elastic constants, and its cutoff's middle is 510 eV in HSE06, 570 eV in DD-r²SCAN and 570 eV in r²SCAN. DD-r²SCAN is a dielectric-dependent global hybrid on r²SCAN, whose 23.6% of exact exchange is the inverse of r²SCAN's optical permittivity. G₀W₀ gives only the slope of the host's gap, on r²SCAN's orbitals and lattice and among 6×6×2 k-points, and warned that its gap or screening isn't converged. Each relaxed cell was searched for lower electronic states, with an open shell's net spin held. A strained one starts from the unstrained structure and magnetic order, so another form may come lower under strain. Dipoles come from the stress less the perfect supercell's, averaged over the defect's own symmetry. Charged formation energies have Kumagai and Oba's correction, with r²SCAN's static permittivity and its slope in the strain. Their dipoles take the band edge's own slope, in place of the program's estimated offset.", "known_error": "Against measurements, and as a share of their mean size, HSE06 missed the volumes of 12 dopants in Si, Ge, GaAs and diamond by 20% on average, the pressure shifts of 16 levels in Si, Ge, GaAs and InP by 19%, and the traceless dipoles of 6 defects in Si and diamond by 26%, with every clear sign right. Most of those levels' shifts are largely the band's own. No other host was checked, and so no oxide or nitride.", "definitions": "Strain and stress are positive in tension. The conventional cell's a lies along x and its b in the plane of x and y, and tensors are listed as xx, yy, zz, yz, xz and xy. The elastic dipole is minus the formation energy's slope in the strain, with the atoms' chemical potentials fixed. The relaxation volume is that energy's slope in the pressure, where 1 Å³ is 6.24 meV/GPa. It's the crystal's change of volume at a fixed number of sites. An atom's listed neighbours are only its nearest, and may leave out bonds that are over about a tenth longer. A charged defect's values depend on where its electrons go, and have the Fermi level tied to the valence band's top unless they name the conduction band. Where a strain splits either edge, dipoles and slopes take its mean, while the series takes the highest valence state and the lowest conduction one. Under biaxial strain the crystal is a film on the named plane with a free face, and under uniaxial stress a bar along the named direction with free sides, both by linear elasticity. Slopes are for the printed orientation under each equivalent plane or direction. The series takes at each sign the one that lowers the energy most, as if the defect could turn. Each charge is oriented and turned by itself, so the difference of two charges' printed slopes needn't be a level's. The values hold only for the printed form and its copies under the host's symmetry. Any form on an unlike site or along an unlike bond (basal instead of along c, or the reverse) wasn't strained, though it can lie close in energy and have slopes of the other sign.", "notes": ["At the charge +1: Another spin lay close in the search, so the spin is uncertain."], "host_crystal": {"space_group": "P6_3mc", "a_b_c_Å": {"HSE06": [3.105, 3.105, 4.968], "DD-r²SCAN": [3.094, 3.094, 4.951], "r²SCAN": [3.107, 3.107, 4.979]}, "volume_per_atom_Å3": {"HSE06": 10.37, "DD-r²SCAN": 10.26, "r²SCAN": 10.41}, "bulk_modulus_GPa": {"HSE06": 212, "DD-r²SCAN": 220, "r²SCAN": 210}, "elastic_constants_in_HSE06_GPa": {"C11": 406, "C12": 140, "C13": 110, "C33": 381, "C44": 123, "C66": 133}, "band_gap_eV": {"HSE06": 5.62, "DD-r²SCAN": 6.79, "r²SCAN": 4.91}, "gap_under_pressure_meV_per_GPa": {"HSE06": 43.7, "DD-r²SCAN": 43.8, "r²SCAN": 42.1, "G₀W₀": 47.5}, "dipole_to_add_per_unit_charge_for_the_conduction_band_in_HSE06_eV": [12.2, 12.2, 4.4, 0.0, 0.0, 0.0]}, "states": [{"charge": 1, "net_spin_μB": 0, "structure_in_HSE06": {"point_group_within_0.1_Å": "1", "in_words": "One Li has 2 N at 1.89 to 1.94 Å and 1 N at 2.19 Å, and lies 0.21 Å from a site of Al, which in the perfect crystal has 4 neighbours at a mean 1.89 Å. One Si has 4 N at 1.72 to 1.79 Å, and lies on a site of Al, which in the perfect crystal has 4 neighbours at a mean 1.89 Å. The largest moments, in μB, are 0.68 on N and -0.64 on N.", "nearest_atoms_Å": ["Li -0.73 -1.31 -0.09", "Si 0.73 1.31 0.09", "N -0.72 0.59 -0.48", "N 0.77 3.01 -0.46", "N 2.20 0.47 -0.46", "N 0.75 1.31 1.88", "N 0.81 -2.35 -0.49", "N -2.56 -2.41 -0.57", "N -0.81 -1.40 2.20"]}, "Bader_charges_and_volumes_in_HSE06": "Li +0.87 e and 3.1 Å³; Si +3.13 e and 3.4 Å³; the perfect host's Al +2.48 e and 3.7 Å³; the perfect host's N -2.48 e and 17.0 Å³", "elastic_dipole_eV": {"HSE06": [-2.9, 0.7, 5.0, -0.2, 0.6, 0.0], "DD-r²SCAN": [-2.9, 0.7, 5.3, -0.2, 0.5, 0.0], "r²SCAN": [-3.4, 0.7, 4.3, -0.2, 0.8, -0.1]}, "relaxation_volume_Å3": {"HSE06": 0.9, "DD-r²SCAN": 1.0, "r²SCAN": 0.6}, "relaxation_volume_with_the_Fermi_level_at_the_conduction_band_Å3": {"HSE06": 7.9, "DD-r²SCAN": 8.0, "r²SCAN": 7.3}, "slopes_of_the_formation_energy": {"meV_per_%_of_biaxial_strain": {"(0 0 1)": {"HSE06": 50, "DD-r²SCAN": 51, "r²SCAN": 51}}, "meV_per_%_of_strain_under_uniaxial_stress": {"[1 0 0]": {"HSE06": 41, "DD-r²SCAN": 41, "r²SCAN": 45}, "[1 1 0], [0 1 0]": {"HSE06": 6, "DD-r²SCAN": 7, "r²SCAN": 5}}}}, {"charge": 0, "net_spin_μB": 1, "structure_in_HSE06": {"point_group_within_0.04_Å": "1", "in_words": "One Li has 3 N at 1.93 to 2.01 Å, and lies 0.23 Å from a site of Al, which in the perfect crystal has 4 neighbours at a mean 1.89 Å. One Si has 4 N at 1.71 to 1.79 Å, and lies on a site of Al, which in the perfect crystal has 4 neighbours at a mean 1.89 Å. The largest moments, in μB, are 0.65 on N.", "nearest_atoms_Å": ["Si 0.79 -1.34 0.11", "Li -0.79 1.34 -0.11", "N 0.88 0.27 -0.46", "N -0.68 -2.19 -0.44", "N 2.24 -2.22 -0.43", "N 0.78 -1.36 1.90", "N -2.43 0.40 -0.48", "N -0.78 3.25 -0.47", "N -0.79 1.35 2.23"]}, "Bader_charges_and_volumes_in_HSE06": "Li +0.87 e and 2.9 Å³; Si +3.14 e and 3.4 Å³", "elastic_dipole_eV": {"HSE06": [0.8, 1.6, -3.6, 0.2, -0.3, -0.8], "DD-r²SCAN": [0.9, 1.7, -3.5, 0.2, -0.3, -0.8], "r²SCAN": [0.8, 1.6, -4.3, 0.4, -0.4, -0.8]}, "relaxation_volume_Å3": {"HSE06": -0.5, "DD-r²SCAN": -0.4, "r²SCAN": -0.7}, "slopes_of_the_formation_energy": {"meV_per_%_of_biaxial_strain": {"(0 0 1)": {"HSE06": -45, "DD-r²SCAN": -45, "r²SCAN": -48}}, "meV_per_%_of_strain_under_uniaxial_stress": {"[1 0 0]": {"HSE06": -11, "DD-r²SCAN": -11, "r²SCAN": -12}, "[1 1 0]": {"HSE06": -10, "DD-r²SCAN": -10, "r²SCAN": -11}, "[0 1 0]": {"HSE06": -27, "DD-r²SCAN": -28, "r²SCAN": -28}}}}, {"charge": -1, "net_spin_μB": 0, "structure_in_HSE06": {"point_group_within_0.1_Å": "1", "in_words": "One Li has 4 N at 2.00 to 2.10 Å, and lies on a site of Al, which in the perfect crystal has 4 neighbours at a mean 1.89 Å. One Si has 4 N at 1.70 to 1.80 Å, and lies on a site of Al, which in the perfect crystal has 4 neighbours at a mean 1.89 Å.", "nearest_atoms_Å": ["Si 0.80 -1.34 -0.01", "Li -0.80 1.34 0.01", "N 0.90 0.26 -0.60", "N 0.79 -1.37 1.78", "N -0.67 -2.20 -0.56", "N 2.25 -2.24 -0.56", "N -2.43 0.38 -0.62", "N -0.77 3.24 -0.62", "N -0.77 1.33 2.04"]}, "Bader_charges_and_volumes_in_HSE06": "Li +0.87 e and 2.9 Å³; Si +3.13 e and 3.4 Å³", "elastic_dipole_eV": {"HSE06": [3.2, 3.9, -7.7, 0.1, 0.0, -0.9], "DD-r²SCAN": [3.3, 4.0, -7.9, 0.1, 0.0, -0.9], "r²SCAN": [3.1, 3.8, -7.9, 0.1, 0.0, -0.9]}, "relaxation_volume_Å3": {"HSE06": -0.5, "DD-r²SCAN": -0.5, "r²SCAN": -0.6}, "relaxation_volume_with_the_Fermi_level_at_the_conduction_band_Å3": {"HSE06": -7.5, "DD-r²SCAN": -7.5, "r²SCAN": -7.4}, "slopes_of_the_formation_energy": {"meV_per_%_of_biaxial_strain": {"(0 0 1)": {"HSE06": -115, "DD-r²SCAN": -118, "r²SCAN": -113}}, "meV_per_%_of_strain_under_uniaxial_stress": {"[1 0 0]": {"HSE06": -36, "DD-r²SCAN": -37, "r²SCAN": -36}, "[1 1 0]": {"HSE06": -33, "DD-r²SCAN": -34, "r²SCAN": -32}, "[0 1 0]": {"HSE06": -53, "DD-r²SCAN": -55, "r²SCAN": -53}}}}], "levels": [{"transition": "(+1/0)", "above_the_valence_band_eV": {"HSE06": 0.65, "DD-r²SCAN": 1.18, "r²SCAN": 0.18}, "growth_of_its_distance_from_the_valence_band_meV_per_GPa": {"HSE06": -9, "DD-r²SCAN": -8, "r²SCAN": -8}, "growth_of_its_distance_from_the_conduction_band_meV_per_GPa": {"HSE06": 52, "DD-r²SCAN": 52, "r²SCAN": 50}}, {"transition": "(0/-1)", "above_the_valence_band_eV": {"HSE06": 1.35, "DD-r²SCAN": 1.89, "r²SCAN": 0.91}, "growth_of_its_distance_from_the_valence_band_meV_per_GPa": {"HSE06": -1, "DD-r²SCAN": -1, "r²SCAN": 0}, "growth_of_its_distance_from_the_conduction_band_meV_per_GPa": {"HSE06": 44, "DD-r²SCAN": 45, "r²SCAN": 42}}], "agreement_of_the_methods": "Each of the defect's volumes and slopes has 3 methods. Of the 16 that aren't close to zero, they agree on every sign, and their range is a median 5% of the largest size. They agree on the order of the charges' volumes.", "series_in_HSE06": {"hydrostatic_pressure": {"volume_change_%": [-1.5, 0.0, 1.5], "pressure_GPa": [3.27, 0.0, -3.08], "band_gap_eV": [5.761, 5.623, 5.485], "charge_+1": {"change_in_formation_energy_meV": [14, 0, -22], "the_same_at_the_conduction_band_meV": [153, 0, -160], "mean_distance_from_Li_to_its_2_nearest_N_Å": [1.905, 1.916, 1.927], "mean_distance_from_Si_to_its_4_nearest_N_Å": [1.762, 1.769, 1.776]}, "charge_0": {"change_in_formation_energy_meV": [-14, 0, 4], "mean_distance_from_Li_to_its_3_nearest_N_Å": [1.945, 1.961, 1.977], "mean_distance_from_Si_to_its_4_nearest_N_Å": [1.761, 1.768, 1.776]}, "charge_-1": {"change_in_formation_energy_meV": [-16, 0, 7], "mean_distance_from_Li_to_its_4_nearest_N_Å": [2.016, 2.036, 2.055], "mean_distance_from_Si_to_its_4_nearest_N_Å": [1.762, 1.769, 1.776]}, "(+1/0)_above_the_valence_band_eV": [0.618, 0.646, 0.672], "(0/-1)_above_the_valence_band_eV": [1.35, 1.353, 1.355]}, "biaxial_strain_on_(0 0 1)": {"strain_%": [-2.0, -1.0, 0.0, 1.0, 2.0], "stress_GPa": [-10.51, -5.05, 0.0, 4.65, 8.92], "volume_change_per_unit_strain": 1.42, "band_gap_eV": [6.014, 5.84, 5.623, 5.405, 5.189], "rise_of_the_valence_top_beyond_its_mean_slope_meV": [28, -2, 0, -4, -15], "charge_+1": {"change_in_formation_energy_meV": [-115, -63, 0, 37, 50], "the_same_at_the_conduction_band_meV": [277, 155, 0, -180, -383], "mean_distance_from_Li_to_its_2_nearest_N_Å": [1.887, 1.901, 1.916, 1.933, 1.95], "mean_distance_from_Si_to_its_4_nearest_N_Å": [1.757, 1.763, 1.769, 1.775, 1.781]}, "charge_0": {"change_in_formation_energy_meV": [66, 39, 0, -50, -111], "mean_distance_from_Li_to_its_3_nearest_N_Å": [1.914, 1.937, 1.961, 1.986, 2.013], "mean_distance_from_Si_to_its_4_nearest_N_Å": [1.756, 1.762, 1.768, 1.775, 1.781]}, "charge_-1": {"change_in_formation_energy_meV": [168, 109, 0, -120, -248], "mean_distance_from_Li_to_its_4_nearest_N_Å": [1.995, 2.015, 2.036, 2.058, 2.08], "mean_distance_from_Si_to_its_4_nearest_N_Å": [1.757, 1.763, 1.769, 1.775, 1.782]}, "(+1/0)_above_the_valence_band_eV": [0.827, 0.748, 0.646, 0.558, 0.484], "(0/-1)_above_the_valence_band_eV": [1.454, 1.423, 1.353, 1.283, 1.216]}, "uniaxial_stress_along_[1 0 0]_unless_another_is_named": {"strain_%": [-1.0, 0.0, 1.0], "stress_GPa": [-3.53, 0.0, 3.35], "volume_change_per_unit_strain": 0.51, "band_gap_eV": [5.698, 5.623, 5.544], "charge_+1": {"direction": ["[1 0 0]", null, "[1 1 0]"], "change_in_formation_energy_meV": [-48, 0, 1], "the_same_at_the_conduction_band_meV": [28, 0, -78], "mean_distance_from_Li_to_its_2_nearest_N_Å": [1.913, 1.916, 1.922], "mean_distance_from_Si_to_its_4_nearest_N_Å": [1.766, 1.769, 1.77]}, "charge_0": {"direction": ["[1 1 0]", null, "[0 1 0]"], "change_in_formation_energy_meV": [8, 0, -29], "mean_distance_from_Li_to_its_3_nearest_N_Å": [1.953, 1.961, 1.971], "mean_distance_from_Si_to_its_4_nearest_N_Å": [1.766, 1.768, 1.77]}, "charge_-1": {"direction": ["[1 1 0]", null, "[0 1 0]"], "change_in_formation_energy_meV": [30, 0, -56], "mean_distance_from_Li_to_its_4_nearest_N_Å": [2.029, 2.036, 2.045], "mean_distance_from_Si_to_its_4_nearest_N_Å": [1.767, 1.769, 1.771]}, "(+1/0)_above_the_valence_band_eV": [0.701, 0.646, 0.615], "(0/-1)_above_the_valence_band_eV": [1.375, 1.353, 1.326]}}, "run_times": ["HSE06 relaxation and search for lower states of the perfect supercell, in the DFT code (300 atoms): 30 s on one H100.", "HSE06 relaxation and search for lower states, in the DFT code, 3 runs (300 atoms): 31 to 37 s each on one H100.", "HSE06 relaxations and searches for lower states under strain of the perfect supercell, in the DFT code, 5 runs (300 atoms): 50 to 97 s each on one H200.", "HSE06 relaxations and searches for lower states under strain, in the DFT code, 3 runs (300 atoms): 188 to 215 s each on one H100.", "DD-r²SCAN relaxation and search for lower states of the perfect supercell, in the DFT code (300 atoms): 43 s on one H200.", "DD-r²SCAN relaxation and search for lower states, in the DFT code, 3 runs (300 atoms): 41 to 51 s each on one H100.", "r²SCAN relaxation and search for lower states of the perfect supercell, in the DFT code (300 atoms): 66 s on 16 vCPUs (AMD EPYC).", "r²SCAN relaxation and search for lower states, in the DFT code, 3 runs (300 atoms): 132 to 304 s each on 16 vCPUs (AMD EPYC 9755)."]}